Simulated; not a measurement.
{"formula": "Y6PtSe4", "space_group": "Cmcm", "property": "electric field gradients and quadrupole couplings", "method": {"name": "r²SCAN", "program": "dft", "known_error": "In our tests on 74 crystals, 83 quadrupole couplings of various elements lay typically 10% from the measured ones, and within 25% four times in five, though small ones can be far off."}, "notes": ["The gradients are for atoms at rest. Vzz is the tensor's principal value of largest size. A site's number counts its element's sites in the structure's order.", "Spin–orbit coupling is left out, which can move the gradients at and beside Pt. In our tests it moved some heavy elements' by next to nothing, and Bi's in Bi₂Se₃ by over half."], "caution": "Some of these results are doubtful; see the notes after them.", "structure": {"cell": {"a": 3.959, "b": 13.34, "c": 20.759}, "sites": [["Y", "4a", 0, 0, 0], ["Y", "4c", 0, 0.1758, 0.25], ["Y", "8f", 0, 0.2719, 0.595], ["Y", "8f", 0, 0.4363, 0.1694], ["Pt", "4c", 0, 0.8315, 0.25], ["Se", "8f", 0, 0.082, 0.1249], ["Se", "8f", 0, 0.3575, 0.0379]], "relaxed_in": "r²SCAN", "starting_structure": "a guess, made by putting other elements into another crystal's structure, and relaxing or resizing it with learned potentials"}, "values": {"sites": {"Y1": {"Vzz_1e21_V_per_m2": -1.99, "asymmetry": 0.37}, "Y2": {"Vzz_1e21_V_per_m2": 2.09, "asymmetry": 0.37}, "Y3": {"Vzz_1e21_V_per_m2": 0.41, "asymmetry": 0.03}, "Y4": {"Vzz_1e21_V_per_m2": 5.0, "asymmetry": 0.35}, "Pt": {"Vzz_1e21_V_per_m2": null}, "Se1": {"Vzz_1e21_V_per_m2": -1.75, "asymmetry": 0.2, "Vzz_axis": "at 34° to its shortest bond (to Y)"}, "Se2": {"Vzz_1e21_V_per_m2": 2.33, "asymmetry": 0.38, "Vzz_axis": "at 70° to its shortest bond (to Y)"}}}, "ground_state": {"method": "r²SCAN", "program": "dft", "energy_above_hull_meV_per_atom": 18, "magnetic_order": "none"}, "notes_on_the_results": {"notes": ["In 10²¹ V/m², Vzz comes out as −25.2 (asymmetry 0.84) at Pt. That isn't given as a value, since it's what is left of large parts that cancel, on which our codes have disagreed.", "By Löwdin's projections, Se1's p orbital along the axis of Vzz holds 1.57 electrons, and the two across it 1.56 each on average; Se2's p orbital along the axis of Vzz holds 1.56 electrons, and the two across it 1.57 each on average. These counts move charge from anions to cations, so they compare only between sites with like neighbours, and to about 0.03 electron. In our tests an imbalance of under 0.2 electron followed the gradient poorly.", "At Y1, Y2, Y3 and Y4, a coarser mesh of k-points may change the gradient by up to a quarter, or by 0.04 × 10²¹ V/m² where it is small.", "Where the asymmetry is near 1, Vzz's sign and axis say little."]}, "run_times": {"this_property": ["r²SCAN single point with electric field gradients, 2 runs (22 atoms): 40 s (441 k-points) and 43 s (216 k-points) on 16 vCPUs (Intel Xeon).", "r²SCAN single point (22 atoms, 216 k-points): 54 s on 16 vCPUs (Intel Xeon).", "Together these used 37 vCPU-minutes."]}}